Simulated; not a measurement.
{"material": "P-3m1 Ba₅Nb₄O₁₅(0001) on Pnma LaBO₃(011)", "family": "junctions of semiconductors and insulators", "design": {"substrate": "LaBO3", "film": "Ba5Nb4O15", "fit": 1}, "method": "One abrupt interface between two stoichiometric slabs in vacuum, at 0 K, with the film strained to the substrate. Indices are on the axes of each space group's standard setting. Each crystal was relaxed beforehand in r²SCAN+rVV10 in VASP. The learned potential PET-MAD ranked its faces and endings, and with D3 chose the arrangement, and but for magnetic metals and some other magnets set the film's thinning and inner displacements and each slab's far face, which DFT holds as they are. r²SCAN+rVV10 in our DFT code (PAW, 480 eV, dipole correction) relaxed up to 6 Å on each side of the interface, and the same atoms of each slab alone, for up to three pairs of endings. The values are those of the pair with the highest work of separation less the cost of its two cuts, which is the potential's less what the bare slabs gain in DFT. Band edges are those of the unstrained bulk crystals in HSE06, plus any spin–orbit shift from r²SCAN in VASP, lined up by the atoms' potentials in each slab's middle, and followed to the interface along any field there.", "check_against_measurements": {"summary": "The valence offsets were compared with published measurements on 103 pairs, whatever face was measured, and the conduction offsets on 40, many of them derived from measured gaps. They were 0.91 and 0.93 eV off (root mean square). Half of the valence offsets were within 0.38 eV, but 19 missed by over 1 eV, and the worst by 3.9 eV. Sorted afterwards, those with a face that is said to be made neutral by a partly filled plane, or with a warning of a field, did no better than predicting no change, and those with a gap of over 6 eV were about 1.2 eV off. The work and the dipole are unchecked. About a fifth of the library was added after this comparison: most of its magnets, ordered alloys and semimetals, every crystal of over 24 atoms, and those with Pr, Nd or a noble gas.", "properties": {"valence offset": {"bar": "missed, with a mean error in a change of 0.92 eV, against a bar of 0.35 and 1.76 for predicting no change", "least_change_taken_as_resolved": "0.95 eV"}, "conduction offset": {"bar": "missed, with a mean error in a change of 0.70 eV, against a bar of 0.35 and 1.42 for predicting no change", "least_change_taken_as_resolved": "0.95 eV"}}}, "warnings": ["Nothing tests how far the two crystals would react in time, or whether this interface could be grown. Other faces, endings or oxygen contents can give very different values."], "substrate": {"formula": "LaBO3", "space_group": "Pnma", "lattice_lengths_A": [5.806, 5.108, 8.235], "face": "(011)", "cells_in_the_ending": 1, "outer_planes_before_relaxing": "La₂O₂, O₄ at 0.7 Å, B₄ at 1.5 Å, O₄ at 2.2 Å", "on_the_relaxed_bare_face": "each element's outermost atom lies at a depth of 0.0 Å for O, 0.2 Å for La and 1.3 Å for B", "hse06_gap_eV": 6.73, "r2scan_rvv10_gap_without_spin_orbit_coupling_eV": 5.33, "spin_orbit_coupling_included": true, "bare_ionisation_energy_eV": 5.91, "bare_electron_affinity_eV": -0.82}, "film": {"formula": "Ba5Nb4O15", "space_group": "P-3m1", "lattice_lengths_A": [5.789, 5.789, 11.753], "face": "(0001)", "cells_in_the_ending": 1, "outer_planes_before_relaxing": "Ba, O₃ at 0.5 Å, Nb at 1.3 Å, BaO₃ at 2.7 Å", "on_the_relaxed_bare_face": "each element's outermost atom lies at a depth of 0.0 Å for Ba, 0.3 Å for O and 1.1 Å for Nb", "note": "The lattice lengths are the unstrained crystal's, and the bare levels the strained film's.", "hse06_gap_eV": 4.1, "r2scan_rvv10_gap_without_spin_orbit_coupling_eV": 3.18, "spin_orbit_coupling_included": true, "bare_ionisation_energy_eV": 5.73, "bare_electron_affinity_eV": 1.63}, "fit": "2 cells of Ba₅Nb₄O₁₅(0001) on 1 of LaBO₃(011), with [11-20] along [100], in 56.3 Å² and 196 atoms; the film is strained by +0.3% and −3.4% in the plane and +1.4% along its normal", "values": {"valence_offset_eV": -0.46, "conduction_offset_eV": -3.09, "work_of_separation_J_per_m2": 1.24, "shortest_distance_across_A": 2.51, "interface_dipole_eV": -0.64, "alignment": "staggered (type II), with the lower conduction edge in Ba₅Nb₄O₁₅ and the higher valence edge in LaBO₃"}, "standard_errors": {}, "definitions": {"valence_offset_eV": "The film's valence edge less the substrate's.", "conduction_offset_eV": "The film's conduction edge less the substrate's.", "work_of_separation_J_per_m2": "The energy to part the interface into two relaxed slabs, with the film still strained.", "shortest_distance_across_A": "The shortest distance between an atom of the substrate and one of the film.", "interface_dipole_eV": "How far joining raises the film's levels against the substrate's, from where a common vacuum level puts them."}, "search": ["the learned potential PET-MAD, with D3's dispersion, relaxed 32 placings, and has a work of separation of 1.29 J/m² for this one", "LaBO₃ ends, before relaxing and in one cell of its face, in La₂O₂, O₄ at 0.7 Å, B₄ at 1.5 Å, O₄ at 2.2 Å", "Ba₅Nb₄O₁₅ ends, before relaxing and in one cell of its face, in Ba, O₃ at 0.5 Å, Nb at 1.3 Å, BaO₃ at 2.7 Å"], "other_endings": [], "bonding": "shortest distance across 2.51 Å (Ba–O, the film's atom first); contacts within 1.17 times their covalent radii and 0.7 Å of both atoms' shortest: Ba–O 7.1 per nm² at 2.51–2.76 Å, O–La 7.1 per nm² at 2.62–2.85 Å, Ba–B 1.8 per nm² at 3.12 Å", "structure": {"cell_A": [[5.806, 0.0, 0.0], [0.0, 9.691, 0.0], [0.0, 0.0, 57.6]], "symbols": "La La O O O O O O B B B B O O O O O O La La La La O O O O O O B B B B O O O O O O La La La La O O O O O O B B B B O O O O O O La La La La O O O O O O B B B B O O O O O O La La La La O O O O O O B B B B O O O O O O La La Ba O O O Nb Ba O O O Nb Ba O O O Nb O O O Ba Nb O O O Ba Ba O O O Nb Ba O O O Nb Ba O O O Nb O O O Ba Nb O O O Ba Ba O O O Nb Ba O O O Nb Ba O O O Nb O O O Ba Nb O O O Ba Ba O O O Nb Ba O O O Nb Ba O O O Nb O O O Ba Nb O O O Ba", "substrate_atoms": 100, "positions_from_the_learned_potential_A": [[1.47, 2.44, 6.96], [1.44, 7.29, 6.96], [0.73, 4.84, 6.78], [2.17, 9.68, 6.78], [3.38, 6.13, 7.52], [5.33, 1.28, 7.52], [3.38, 3.67, 7.55], [5.33, 8.51, 7.55], [3.38, 4.91, 8.14], [5.33, 0.06, 8.14], [2.36, 9.69, 8.13], [0.54, 4.84, 8.13], [2.37, 1.19, 8.83], [0.53, 6.04, 8.83], [2.34, 8.51, 8.87], [0.57, 3.67, 8.87], [5.26, 0.08, 9.54], [3.45, 4.93, 9.54], [4.33, 2.51, 9.63], [4.38, 7.36, 9.63], [1.51, 5.03, 11.07], [1.4, 0.19, 11.06], [0.53, 7.42, 11.2], [2.37, 2.58, 11.2], [3.48, 8.78, 11.76], [5.23, 3.93, 11.76], [3.41, 6.4, 11.84], [5.3, 1.55, 11.84], [3.39, 7.61, 12.48], [5.32, 2.77, 12.48], [2.42, 2.61, 12.58], [0.49, 7.46, 12.58], [2.39, 3.83, 13.22], [0.51, 8.67, 13.22], [2.33, 1.45, 13.3], [0.57, 6.29, 13.3], [5.3, 2.8, 13.85], [3.41, 7.65, 13.85], [4.32, 5.19, 13.98], [4.39, 0.35, 13.98], [1.49, 7.72, 15.42], [1.41, 2.88, 15.42], [0.51, 0.42, 15.54], [2.39, 5.27, 15.54], [3.48, 1.78, 16.1], [5.23, 6.62, 16.1], [3.41, 9.09, 16.18], [5.3, 4.24, 16.18], [3.39, 0.62, 16.82], [5.32, 5.46, 16.82], [2.42, 5.3, 16.92], [0.49, 0.46, 16.92], [2.39, 6.52, 17.56], [0.51, 1.68, 17.56], [2.33, 4.14, 17.64], [0.57, 8.99, 17.64], [5.3, 5.49, 18.19], [3.41, 0.65, 18.19], [4.32, 7.89, 18.32], [4.39, 3.04, 18.32], [1.49, 0.73, 19.76], [1.41, 5.57, 19.76], [0.51, 3.12, 19.88], [2.39, 7.96, 19.88], [3.48, 4.47, 20.44], [5.23, 9.32, 20.44], [3.41, 2.09, 20.52], [5.3, 6.94, 20.52], [3.39, 3.31, 21.16], [5.32, 8.15, 21.16], [2.42, 8.0, 21.26], [0.49, 3.15, 21.26], [2.39, 9.21, 21.9], [0.51, 4.37, 21.9], [2.33, 6.83, 21.98], [0.57, 1.99, 21.98], [5.29, 8.19, 22.53], [3.43, 3.33, 22.53], [4.3, 0.9, 22.69], [4.41, 5.73, 22.66], [1.47, 3.38, 24.14], [1.43, 8.3, 24.11], [0.53, 5.82, 24.23], [2.35, 1.0, 24.22], [3.49, 7.11, 24.74], [5.22, 2.3, 24.86], [3.41, 4.74, 24.83], [5.29, 9.62, 24.89], [3.36, 5.95, 25.47], [5.23, 1.13, 25.58], [2.43, 1.02, 25.62], [0.48, 5.86, 25.6], [2.43, 2.25, 26.22], [0.52, 7.08, 26.23], [2.44, 9.49, 26.24], [0.48, 4.68, 26.31], [5.03, 1.11, 26.92], [3.39, 5.98, 26.83], [4.25, 3.59, 26.97], [4.35, 8.29, 26.81], [1.31, 8.93, 50.82], [4.21, 8.98, 50.49], [2.72, 1.7, 50.5], [5.7, 1.7, 50.5], [1.31, 2.51, 49.67], [4.21, 0.92, 48.4], [1.31, 0.94, 48.13], [2.71, 8.21, 48.17], [5.71, 8.22, 48.17], [1.31, 9.0, 47.11], [1.31, 2.55, 45.86], [5.66, 0.12, 45.86], [2.76, 0.13, 45.86], [1.31, 7.39, 45.86], [4.21, 0.93, 44.61], [4.21, 8.99, 43.58], [2.79, 1.72, 43.57], [5.64, 1.73, 43.57], [1.31, 9.01, 43.37], [1.31, 2.56, 42.09], [1.31, 0.93, 41.24], [2.78, 8.2, 41.24], [5.64, 8.2, 41.24], [4.21, 0.94, 40.74], [1.31, 9.0, 39.06], [4.21, 9.01, 38.56], [2.74, 1.74, 38.56], [5.69, 1.74, 38.56], [1.31, 2.54, 37.71], [4.21, 0.93, 36.43], [1.31, 0.95, 36.22], [2.74, 8.21, 36.23], [5.69, 8.21, 36.23], [1.31, 9.01, 35.19], [1.31, 2.55, 33.94], [5.66, 0.12, 33.94], [2.76, 0.13, 33.94], [1.31, 7.39, 33.94], [4.21, 0.95, 32.72], [4.2, 9.02, 31.62], [2.81, 1.77, 31.67], [5.6, 1.76, 31.63], [1.31, 9.01, 31.41], [1.25, 2.64, 30.1], [1.36, 0.96, 29.48], [2.87, 8.11, 29.2], [5.56, 8.2, 29.19], [4.07, 0.95, 29.25], [4.21, 4.09, 50.82], [1.31, 4.13, 50.49], [5.63, 6.55, 50.5], [2.8, 6.55, 50.5], [4.21, 7.36, 49.67], [1.31, 5.76, 48.4], [4.21, 5.79, 48.13], [5.62, 3.37, 48.17], [2.81, 3.37, 48.17], [4.21, 4.16, 47.11], [4.21, 7.39, 45.86], [2.76, 4.97, 45.86], [5.66, 4.97, 45.86], [4.21, 2.55, 45.86], [1.31, 5.78, 44.61], [1.31, 4.15, 43.58], [5.69, 6.57, 43.57], [2.73, 6.57, 43.57], [4.21, 4.16, 43.37], [4.21, 7.4, 42.09], [4.21, 5.78, 41.24], [5.69, 3.35, 41.24], [2.74, 3.36, 41.24], [1.31, 5.79, 40.74], [4.21, 4.15, 39.06], [1.31, 4.16, 38.56], [5.64, 6.58, 38.56], [2.78, 6.59, 38.56], [4.21, 7.38, 37.71], [1.31, 5.78, 36.43], [4.21, 5.79, 36.22], [5.64, 3.37, 36.23], [2.79, 3.37, 36.23], [4.21, 4.16, 35.19], [4.21, 7.39, 33.94], [2.76, 4.97, 33.94], [5.66, 4.97, 33.94], [4.21, 2.55, 33.94], [1.31, 5.79, 32.69], [1.27, 4.16, 31.63], [5.7, 6.62, 31.68], [2.74, 6.57, 31.64], [4.19, 4.17, 31.45], [4.25, 7.34, 30.18], [4.35, 5.73, 29.38], [5.61, 3.3, 29.16], [2.7, 3.4, 29.21], [1.35, 5.92, 28.6]], "relaxed_positions_A": [[1.47, 2.44, 6.96], [1.44, 7.29, 6.96], [0.73, 4.84, 6.78], [2.17, 9.68, 6.78], [3.38, 6.13, 7.52], [5.33, 1.28, 7.52], [3.38, 3.67, 7.55], [5.33, 8.51, 7.55], [3.38, 4.91, 8.14], [5.33, 0.06, 8.14], [2.36, 9.69, 8.13], [0.54, 4.84, 8.13], [2.37, 1.19, 8.83], [0.53, 6.04, 8.83], [2.34, 8.51, 8.87], [0.57, 3.67, 8.87], [5.26, 0.08, 9.54], [3.45, 4.93, 9.54], [4.33, 2.51, 9.63], [4.38, 7.36, 9.63], [1.51, 5.03, 11.07], [1.4, 0.19, 11.06], [0.53, 7.42, 11.2], [2.37, 2.58, 11.2], [3.48, 8.78, 11.76], [5.23, 3.93, 11.76], [3.41, 6.4, 11.84], [5.3, 1.55, 11.84], [3.39, 7.61, 12.48], [5.32, 2.77, 12.48], [2.42, 2.61, 12.58], [0.49, 7.46, 12.58], [2.39, 3.83, 13.22], [0.51, 8.67, 13.22], [2.33, 1.45, 13.3], [0.57, 6.29, 13.3], [5.3, 2.8, 13.85], [3.41, 7.65, 13.85], [4.32, 5.19, 13.98], [4.39, 0.35, 13.98], [1.49, 7.72, 15.42], [1.41, 2.88, 15.42], [0.51, 0.42, 15.54], [2.39, 5.27, 15.54], [3.48, 1.78, 16.1], [5.23, 6.62, 16.1], [3.41, 9.09, 16.18], [5.3, 4.24, 16.18], [3.39, 0.62, 16.82], [5.32, 5.46, 16.82], [2.42, 5.3, 16.92], [0.49, 0.46, 16.92], [2.39, 6.52, 17.56], [0.51, 1.68, 17.56], [2.33, 4.14, 17.64], [0.57, 8.99, 17.64], [5.3, 5.49, 18.19], [3.41, 0.65, 18.19], [4.32, 7.89, 18.32], [4.39, 3.04, 18.32], [1.49, 0.73, 19.76], [1.41, 5.57, 19.76], [0.51, 3.12, 19.88], [2.39, 7.96, 19.88], [3.48, 4.47, 20.44], [5.23, 9.32, 20.44], [3.41, 2.09, 20.52], [5.3, 6.94, 20.52], [3.39, 3.31, 21.16], [5.32, 8.15, 21.16], [2.42, 8.0, 21.26], [0.49, 3.15, 21.26], [2.39, 9.21, 21.9], [0.51, 4.37, 21.9], [2.33, 6.83, 21.98], [0.57, 1.99, 21.98], [5.29, 8.19, 22.53], [3.43, 3.34, 22.53], [4.3, 0.9, 22.67], [4.4, 5.73, 22.64], [1.47, 3.38, 24.12], [1.43, 8.29, 24.09], [0.53, 5.82, 24.23], [2.36, 0.99, 24.22], [3.49, 7.11, 24.75], [5.23, 2.3, 24.87], [3.41, 4.74, 24.83], [5.3, 9.62, 24.89], [3.37, 5.94, 25.47], [5.24, 1.12, 25.58], [2.43, 1.02, 25.62], [0.48, 5.85, 25.6], [2.43, 2.25, 26.22], [0.52, 7.08, 26.23], [2.43, 9.5, 26.25], [0.49, 4.68, 26.32], [5.02, 1.11, 26.93], [3.38, 5.97, 26.84], [4.26, 3.59, 26.95], [4.35, 8.29, 26.8], [1.31, 8.93, 50.83], [4.21, 8.97, 50.51], [2.72, 1.7, 50.51], [5.7, 1.7, 50.52], [1.31, 2.5, 49.68], [4.21, 0.91, 48.42], [1.31, 0.93, 48.15], [2.71, 8.2, 48.19], [5.71, 8.21, 48.18], [1.31, 9.0, 47.12], [1.31, 2.54, 45.88], [5.66, 0.11, 45.87], [2.76, 0.12, 45.88], [1.31, 7.39, 45.87], [4.21, 0.92, 44.62], [4.21, 8.98, 43.6], [2.79, 1.72, 43.58], [5.64, 1.72, 43.58], [1.31, 9.0, 43.39], [1.31, 2.55, 42.1], [1.31, 0.92, 41.25], [2.78, 8.19, 41.26], [5.64, 8.19, 41.26], [4.21, 0.93, 40.75], [1.31, 8.99, 39.08], [4.21, 9.0, 38.57], [2.74, 1.73, 38.57], [5.69, 1.73, 38.57], [1.31, 2.53, 37.72], [4.21, 0.93, 36.44], [1.31, 0.94, 36.23], [2.74, 8.2, 36.24], [5.69, 8.21, 36.24], [1.31, 9.0, 35.2], [1.31, 2.54, 33.95], [5.66, 0.11, 33.95], [2.76, 0.12, 33.95], [1.31, 7.39, 33.95], [4.21, 0.94, 32.72], [4.2, 9.01, 31.64], [2.8, 1.76, 31.68], [5.6, 1.75, 31.65], [1.31, 9.0, 31.42], [1.25, 2.64, 30.11], [1.35, 0.95, 29.49], [2.87, 8.11, 29.22], [5.57, 8.19, 29.22], [4.07, 0.94, 29.24], [4.21, 4.08, 50.83], [1.31, 4.12, 50.51], [5.63, 6.54, 50.51], [2.8, 6.54, 50.52], [4.21, 7.35, 49.68], [1.31, 5.75, 48.42], [4.21, 5.78, 48.15], [5.62, 3.36, 48.19], [2.81, 3.36, 48.18], [4.21, 4.15, 47.12], [4.21, 7.38, 45.88], [2.76, 4.96, 45.87], [5.66, 4.96, 45.88], [4.21, 2.54, 45.87], [1.31, 5.77, 44.62], [1.31, 4.14, 43.6], [5.69, 6.56, 43.58], [2.73, 6.56, 43.58], [4.21, 4.15, 43.39], [4.21, 7.39, 42.1], [4.21, 5.77, 41.25], [5.69, 3.34, 41.26], [2.73, 3.35, 41.26], [1.31, 5.78, 40.75], [4.21, 4.14, 39.08], [1.31, 4.15, 38.57], [5.64, 6.58, 38.57], [2.78, 6.58, 38.57], [4.21, 7.37, 37.72], [1.31, 5.77, 36.44], [4.21, 5.78, 36.23], [5.64, 3.36, 36.24], [2.79, 3.36, 36.24], [4.21, 4.15, 35.2], [4.21, 7.38, 33.95], [2.76, 4.96, 33.95], [5.66, 4.96, 33.95], [4.21, 2.54, 33.95], [1.31, 5.78, 32.7], [1.27, 4.15, 31.65], [5.69, 6.61, 31.7], [2.74, 6.57, 31.66], [4.19, 4.16, 31.45], [4.25, 7.34, 30.2], [4.34, 5.72, 29.4], [5.61, 3.29, 29.18], [2.7, 3.39, 29.22], [1.36, 5.92, 28.59]], "largest_force_eV_per_A": 0.07}, "run_times": ["structure search with the learned potential PET-MAD and D3 (196 atoms): 628 s on 16 vCPUs (AMD EPYC).", "r²SCAN+rVV10 potentials and edges of a bulk crystal in our DFT code, 2 runs (20 to 24 atoms): 6 to 9 s each on 16 vCPUs (AMD EPYC).", "HSE06 band edges of a bulk crystal in our DFT code (20 atoms): 14 s on 16 vCPUs (AMD EPYC).", "HSE06 band edges of a bulk crystal in our DFT code (24 atoms): 9 s on 60 vCPUs (AMD EPYC).", "r²SCAN+rVV10 relaxation of a slab in our DFT code, 3 runs (96 to 196 atoms): 96 to 968 s each on 16 vCPUs (Intel Xeon).", "r²SCAN+rVV10 single point of a slab in our DFT code, 3 runs (96 to 196 atoms): 45 to 231 s each on 16 vCPUs (Intel Xeon)."]}